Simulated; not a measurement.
{"formula": "Fr5Pt3N3", "space_group": "P-62m", "property": "orbital make-up of the electronic states", "method": {"name": "r²SCAN+rVV10, with Löwdin's projections of the states", "program": "our DFT code", "known_error": "In our tests on 61 crystals, our DFT code and VASP agreed within 0.05 eV on a centre and 1 point on a share nine times in ten, but another choice of orbitals often changes a share by 10 to 60% of itself, and typically moves a centre by 0.1 eV, or by 0.3 for an early metal's d and 0.7 for a metal's p."}, "notes": ["Our DFT code projects the states on free atoms' orbitals, made orthogonal by Löwdin's method, and our own script averages over energy, so counts and shares are approximate.", "A shell's centre is the mean energy of the middle 80% of its filled states, over all its element's atoms, and its marks are the means around their 10% and 90% points. Its count includes its share of the bonds, so a formally empty shell has one too.", "What a shell has below the lowest energy that is counted, as in the 2s bands of N, O and F, is left out, so its count can be short.", "Energies are from the Fermi level, and states are counted down to −12 eV. A shell may have gaps between its marks, so its centre is a mean and needn't be a level. Weight in a distant band can pull a mark far out, and the centre too.", "Densities of states are of both spins, and are converged to about 5%, except beside narrow peaks and in dips. Those at the Fermi level are averaged over about 0.1 eV, so beside a steep edge they take in its tail.", "The empty d shell of Fr isn't projected on, though those of Ca, Sr and Ba are. So the other atoms' figures take in part of that weight, and can read up to about a fifth higher than they would beside one of those three.", "These states are calculated without spin–orbit coupling, which would split Pt 5d.", "The remaining notes are on the crystal's structure and ground state.", "Nearly all the compounds of Fr from which the hull is built are copies of like elements' compounds, so a missing competing phase is likelier than usual."], "caution": "Some of these results are doubtful; see the notes after them.", "structure": {"cell": {"a": 10.167, "c": 3.762}, "sites": [["Fr", "2c", "1/3", "2/3", 0], ["Fr", "3f", 0.2609, 0, 0], ["Pt", "3g", 0.6328, 0, 0.5], ["N", "3f", 0.6323, 0, 0]], "relaxed_in": "r²SCAN+rVV10", "starting_structure": "a guess, made by putting other elements into another crystal's structure, with its cell estimated from like compounds, by learned potentials and a fit to DFT's volumes"}, "values": {"filled_shells": {"Pt 5d": {"electrons_per_atom": 8.5, "centre_eV": -3.77, "lower_mark_eV": -6.3, "upper_mark_eV": -2.5}, "N 2p": {"electrons_per_atom": 4.3, "centre_eV": -4.44, "lower_mark_eV": -8.1, "upper_mark_eV": -1.2}}, "states_at_the_fermi_level_per_eV_per_atom": 0.31, "mean_states_per_eV_per_atom_in_ranges_from_the_fermi_level": {"−1.5 to 0 eV": 0.22, "−0.3 to 0 eV": 0.25, "0 to 0.3 eV": 0.59, "0 to 1.5 eV": 0.49}, "shares_at_the_fermi_level_percent": {"N 2p": 28, "Pt 5d": 22, "the rest": 50}, "states_at_the_fermi_level_per_eV_per_atom_of_its_element": {"Pt 5d": 0.25, "N 2p": 0.33}}, "ground_state": {"method": "r²SCAN+rVV10", "program": "our DFT code", "energy_above_hull_meV_per_atom": 0, "magnetic_order": "none"}, "notes_on_the_results": {"notes": ["Within 1.5 eV of the Fermi level the density of states, per eV and atom and averaged over about 0.1 eV, is highest (0.74) at +1.45 eV. Within 1.5 eV of the Fermi level it is lowest (0.20) at −1.40 eV.", "The rest of the states lies in shells that aren't named, such as most elements' outer s, or in no orbital, as between the atoms. At the Fermi level it is so large that the named shells are a poor description. Most metals' empty p shells aren't projected on, so their neighbours' counts and shares take in part of that weight."]}, "run_times": {"this_property": ["Our DFT code, r²SCAN+rVV10 single point with density of states, 3 runs (11 atoms, 1,152-point k-mesh for the density of states, spin-polarised): from 2.8 min to 3.1 min (both of those: 504 k-points) on 16 vCPUs (Intel Xeon), summing to 9.1 min."]}}